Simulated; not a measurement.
{"formula": "Mn8Sn2B3", "space_group": "Pmmn", "property": "magnetic ground state among collinear orders", "method": {"name": "r²SCAN", "program": "dft", "known_error": "On metals of V to Ni other than oxides and halides in our tests, it told rightly whether a magnet has a net moment or is an antiferromagnet in 82 of 96, made strong magnets' net moments 14% too large on average, and gave moments to 13 of 22 that have no magnetic order. Its competing phases and elements may have used any of our builds. Put on one zero, their energies agreed within 0.13 meV per atom in nine of ten, but about one magnetic run in fifty ended in another state."}, "notes": ["The moments are spins alone, and a site's is that within a sphere whose radius is about 0.4 of its atom's shortest bond.", "A label such as Mn1 counts that element's sites, in the structure's order.", "The values with spin–orbit coupling rest on a further run, with no atom moved and the spins started along c. All the others leave it out.", "Plain r²SCAN's moments in the antiferromagnetic metals that we tested were about right where the measured ones are large, but 1 to 2 μB too high where those are about 2 μB or less. Plain r²SCAN also gives moments, small or large, to many metals that have no magnetic order.", "r²SCAN's large moments on Mn made several metals' volumes over 5% too large in our tests."], "caution": "Some of these results are doubtful; see the notes after them.", "structure": {"origin_choice": 2, "cell": {"a": 3.06, "b": 15.692, "c": 6.969}, "sites": [["Mn", "2a", 0.25, 0.25, 0.1124], ["Mn", "2b", 0.25, 0.75, 0.2943], ["Mn", "4e", 0.25, 0.0351, 0.2444], ["Mn", "4e", 0.25, 0.1061, 0.6303], ["Mn", "4e", 0.25, 0.6661, 0.64], ["Sn", "4e", 0.25, 0.6163, 0.0358], ["B", "2a", 0.25, 0.25, 0.4858], ["B", "4e", 0.25, 0.5298, 0.5284]], "relaxed_in": "r²SCAN", "starting_structure": "a guess, made by putting other elements into a known structure and scaling its cell"}, "values": {"magnetic_order": "antiferromagnetic", "kind_of_order_is_decided_in_this_method": true, "net_moment_μB_per_formula_unit": 0.0, "site_moments_μB": {"Mn1": [3.63, -3.63], "Mn2": [3.2, -3.2], "Mn3": [3.11, -3.11], "Mn4": [2.98, -2.98], "Mn5": [2.88, -2.88], "B1": [0.27, -0.27], "B2": [0.09, -0.09]}, "with_spin_orbit": {"sizes_of_spin_moments_μB": {"Mn": {"from": 2.88, "to": 3.63}, "B": {"from": 0.09, "to": 0.27}}}, "without_it_on_the_same_k_points": {"sizes_of_spin_moments_μB": {"Mn": {"from": 2.88, "to": 3.63}, "B": {"from": 0.09, "to": 0.27}}}, "list_of_orders": [{"order": "the ground state's order (spins opposed in none of the Mn4–Mn5 pairs at 2.60 Å, all of the Mn1–Mn5 pairs at 2.66 Å, none of the Mn3–Mn5 pairs at 2.69 Å, all of the Mn3–Mn4 pairs at 2.83 Å and none of the Mn1–Mn2 pairs at 3.22 Å)", "energy_meV_per_magnetic_atom": -48}, {"order": "spins opposed in none of the Mn4–Mn5 pairs at 2.60 Å, all of the Mn1–Mn5 pairs at 2.66 Å, none of the Mn3–Mn5 pairs at 2.69 Å, none of the Mn3–Mn4 pairs at 2.83 Å and none of the Mn1–Mn2 pairs at 3.22 Å", "energy_meV_per_magnetic_atom": -15.7}, {"order": "parallel spins", "energy_meV_per_magnetic_atom": 0}, {"order": "spins opposed in all of the Mn4–Mn5 pairs at 2.60 Å, all of the Mn1–Mn5 pairs at 2.66 Å, none of the Mn3–Mn5 pairs at 2.69 Å, none of the Mn3–Mn4 pairs at 2.83 Å and all of the Mn1–Mn2 pairs at 3.22 Å", "energy_meV_per_magnetic_atom": 35}]}, "ground_state": {"method": "r²SCAN", "program": "dft", "energy_above_hull_meV_per_atom": 78}, "notes_on_the_results": {"notes": ["By their coarse meshes of k-points, the list's energies can be several meV off.", "Spins are parallel out to 2.63 Å, and opposed in all of the Mn1–Mn5 pairs at 2.66 Å and in none of the Mn3–Mn5 pairs at 2.69 Å.", "This is the lowest state found from 94 collinear starts. The list's distances and energies, per Mn, are from rougher runs with fewer k-points, on one structure close to the final one. With the two compared states relaxed and with the full k-points, this state lies 39 meV per Mn below parallel spins. The list leaves out further states, from +1.5 up."]}}